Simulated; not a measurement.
{"material": "Pmmn RuB₂(110) on F-43m GaN(110)", "family": "metals on semiconductors and insulators", "design": {"substrate": "GaN F-43m", "film": "RuB2", "fit": 1}, "method": "One abrupt interface between two stoichiometric slabs in vacuum, at 0 K, with the film strained to the substrate. Indices are on the axes of each space group's standard setting. Each crystal was relaxed beforehand in r²SCAN+rVV10 in VASP. The learned potential PET-MAD ranked its faces and endings, and with D3 chose the arrangement, and but for magnetic metals and some other magnets set the film's thinning and inner displacements and each slab's far face, which DFT holds as they are. r²SCAN+rVV10 in our DFT code (PAW, 480 eV, dipole correction) relaxed up to 6 Å on each side of the interface, and the same atoms of each slab alone, for up to three pairs of endings. The values are those of the pair with the highest work of separation less the cost of its two cuts, which is the potential's less what the bare slabs gain in DFT. Band edges are those of the unstrained bulk crystals in HSE06, plus any spin–orbit shift from r²SCAN in VASP, lined up by the atoms' potentials in each slab's middle, and followed to the interface along any field there.", "check_against_measurements": {"summary": "The barriers were compared with published measurements on 249 pairs, whatever face was measured and with a pair's two barriers related by its measured gap, and were 0.45 eV off for electrons and 0.53 for holes (root mean square), with the largest misses on wide gaps. Their differences between two substrates under one metal beat predicting none, though for electrons only narrowly without the gaps of over 5 eV, but those between two metals on one substrate didn't: they were 0.44 eV off against 0.38, though 70% of those measured at 0.2 eV or more had the right sign. The works were compared with those of 62 pairs, mostly from liquid drops on ceramics or glass and then raised by 28% (the median by which the solid metals' calculated surface energies exceed their liquids' measured surface tensions), and were 0.76 J/m² too high on average, most of all on nitrides, SiC and diamond, and their differences were worse than predicting none (1.04 against 0.54 J/m²). The dipole is unchecked. Where two metals' barriers were calculated to differ by 0.65 eV or more, the measured difference was typically a third of that, so a ranking of metals is the calculation's, and may not hold in real contacts. The 25 electron barriers that were calculated at 0.6 eV or less, with 1.5 eV or more for holes, were 0.5 eV too low on average. About a fifth of the library was added after this comparison: most of its magnets, ordered alloys and semimetals, every crystal of over 24 atoms, and those with Pr, Nd or a noble gas. Eleven electron barriers with those metals, seven of them Cr's, were then 0.77 eV off, or 0.43 without Cr on BN, which was 2.2 eV too low. Three more were stopped unfinished.", "properties": {"electron barrier": {"bar": "missed, with an error in a change of substrate of 0.63 eV, against a bar of 0.40 and 1.31 for predicting no change", "least_change_taken_as_resolved": "0.65 eV"}, "hole barrier": {"bar": "missed, with an error in a change of substrate of 0.80 eV, against a bar of 0.40 and 1.71 for predicting no change", "least_change_taken_as_resolved": "0.8 eV"}}, "failed": {"a barrier's change between two metals on one substrate": "an error of 0.44 eV, against a bar of 0.40 and 0.38 for predicting no change", "work of separation": "an error in a change of 1.04 J/m², against a bar of 0.45 and 0.54 for predicting no change"}}, "known_limit": "Against measurements of liquid metals on crystals with a gap, this method's works of separation did worse than predicting no change. They are those of ideal, clean faces, and can be many times the measured ones, above all on diamond, SiC and nitrides. Our DFT code often warns that a k-mesh, which is shifted off Γ, lacks the crystal's symmetry. For 107 bulk crystals with that warning, the HSE06 gaps were within 0.1 eV of VASP's. Its effect on the slabs is untested.", "warnings": ["Nothing tests how far the two crystals would react in time, or whether this interface could be grown. Other faces, endings or oxygen contents can give very different values."], "substrate": {"formula": "GaN", "space_group": "F-43m", "lattice_lengths_A": [4.497, 4.497, 4.497], "face": "(110)", "cells_in_the_ending": 1, "outer_planes_before_relaxing": "GaN, GaN at 1.6 Å", "on_the_relaxed_bare_face": "each element's outermost atom lies at a depth of 0.0 Å for N and 0.2 Å for Ga", "hse06_gap_eV": 3.0, "r2scan_rvv10_gap_without_spin_orbit_coupling_eV": 2.14, "spin_orbit_coupling_included": true, "bare_ionisation_energy_eV": 6.66, "bare_electron_affinity_eV": 3.66}, "film": {"formula": "RuB2", "space_group": "Pmmn", "lattice_lengths_A": [2.861, 4.645, 4.038], "face": "(110)", "cells_in_the_ending": 1, "outer_planes_before_relaxing": "B₂, Ru₂ at 0.5 Å, B₂ at 1.0 Å, B₂ at 2.4 Å", "on_the_relaxed_bare_face": "each element's outermost atom lies at a depth of 0.0 Å for B and 0.4 Å for Ru", "note": "The lattice lengths are the unstrained crystal's, and the bare levels the strained film's.", "bare_work_function_eV": 5.51}, "fit": "2 cells of RuB₂(110) on 3 of GaN(110), with [1-10] along [1-1-2], in 42.9 Å² and 132 atoms; the film is strained by +0.9% and −3.6% in the plane and +0.7% along its normal", "values": {"electron_barrier_eV": 0.91, "hole_barrier_eV": 2.09, "work_of_separation_J_per_m2": 2.75, "shortest_distance_across_A": 1.51, "interface_dipole_eV": 0.94}, "standard_errors": {}, "definitions": {"electron_barrier_eV": "The substrate's conduction edge less the Fermi level.", "hole_barrier_eV": "The Fermi level less the substrate's valence edge.", "work_of_separation_J_per_m2": "The energy to part the interface into two relaxed slabs, with the film still strained.", "shortest_distance_across_A": "The shortest distance between an atom of the substrate and one of the film.", "interface_dipole_eV": "How far joining raises the film's levels against the substrate's, from where a common vacuum level puts them."}, "search": ["the learned potential PET-MAD, with D3's dispersion, relaxed 32 placings, and has a work of separation of 2.86 J/m² for this one", "GaN ends, before relaxing and in one cell of its face, in GaN, GaN at 1.6 Å", "RuB₂ ends, before relaxing and in one cell of its face, in B₂, Ru₂ at 0.5 Å, B₂ at 1.0 Å, B₂ at 2.4 Å"], "other_endings": [], "bonding": "shortest distance across 1.51 Å (B–N, the film's atom first); contacts within 1.17 times their covalent radii and 0.7 Å of both atoms' shortest: B–N 4.7 per nm² at 1.51 Å, Ru–N 2.3 per nm² at 2.34 Å, B–Ga 2.3 per nm² at 2.34 Å, Ru–Ga 9.3 per nm² at 2.50–2.80 Å", "structure": {"cell_A": [[3.18, 4.497, 0.0], [-6.359, 4.497, 0.0], [0.0, 0.0, 43.2]], "symbols": "Ga N Ga N Ga N Ga N Ga N Ga N Ga N Ga N Ga N Ga N Ga N Ga N Ga N Ga N Ga N Ga N Ga N Ga N Ga N Ga N Ga N Ga N Ga N Ga N Ga N Ga N Ga N Ga N Ga N Ga N Ga N Ga N Ga N Ga N Ga N Ga N B B Ru Ru B B B B Ru Ru B B B B Ru Ru B B B B Ru Ru B B B B Ru Ru B B B B Ru Ru B B B B Ru Ru B B B B Ru Ru B B B B Ru Ru B B B B Ru Ru B B", "substrate_atoms": 72, "positions_from_the_learned_potential_A": [[-1.59, 6.96, 6.94], [-3.18, 3.36, 6.71], [-3.18, 4.51, 8.27], [-1.59, 5.61, 8.31], [-1.59, 6.75, 9.92], [-3.18, 7.88, 9.89], [-3.18, 4.5, 11.48], [-1.59, 5.62, 11.48], [-1.59, 6.74, 13.07], [-3.18, 7.87, 13.07], [-0.0, 4.5, 14.66], [-1.59, 5.62, 14.66], [-1.59, 6.74, 16.25], [-3.18, 3.37, 16.25], [-3.18, 4.5, 17.84], [-1.59, 5.62, 17.84], [-1.58, 6.75, 19.42], [-3.18, 7.86, 19.42], [-3.16, 4.53, 20.99], [-1.57, 5.64, 21.02], [-1.54, 6.81, 22.57], [-3.19, 7.83, 22.54], [-3.11, 4.61, 24.11], [-1.47, 5.72, 24.15], [1.59, 2.47, 6.94], [-3.18, 7.86, 6.71], [0.0, 0.02, 8.27], [-4.77, 5.61, 8.31], [1.59, 2.26, 9.92], [0.0, 3.38, 9.89], [0.0, 0.0, 11.48], [-4.77, 5.62, 11.48], [1.59, 2.25, 13.07], [0.0, 3.37, 13.07], [-3.18, 4.5, 14.66], [-4.77, 5.62, 14.66], [1.59, 2.25, 16.25], [-3.18, 7.87, 16.25], [0.0, 0.0, 17.84], [-4.77, 5.62, 17.84], [1.59, 2.25, 19.42], [-0.0, 3.36, 19.43], [3.17, 4.5, 20.98], [-4.77, 5.61, 21.01], [1.56, 2.25, 22.57], [-0.04, 3.31, 22.56], [3.13, 4.43, 24.1], [-4.81, 5.6, 24.13], [-1.59, 2.47, 6.94], [0.0, 3.36, 6.71], [0.0, 4.51, 8.27], [1.59, 5.61, 8.31], [-1.59, 2.26, 9.92], [-3.18, 3.38, 9.89], [-0.0, 4.5, 11.48], [-1.59, 1.12, 11.48], [-1.59, 2.25, 13.07], [-3.18, 3.37, 13.07], [3.18, 4.5, 14.66], [1.59, 5.62, 14.66], [-1.59, 2.25, 16.25], [-0.0, 3.37, 16.25], [-0.0, 4.5, 17.84], [-1.59, 1.12, 17.84], [-1.59, 2.24, 19.43], [-3.17, 3.38, 19.44], [-0.01, 4.49, 21.0], [1.57, 5.61, 21.02], [-1.62, 2.2, 22.65], [-3.14, 3.43, 22.62], [-0.01, 4.34, 24.16], [1.51, 5.5, 24.15], [-0.65, 7.08, 36.49], [-1.33, 4.2, 36.49], [0.43, 5.3, 36.07], [-3.38, 4.62, 36.07], [-2.28, 2.87, 35.78], [-1.59, 5.76, 35.78], [-2.93, 3.82, 34.17], [-0.47, 5.45, 34.17], [-1.84, 2.08, 33.65], [-2.48, 5.91, 33.66], [-1.39, 4.16, 33.2], [-0.67, 7.02, 33.2], [-2.05, 5.06, 31.73], [-2.77, 2.21, 31.73], [-0.96, 3.33, 31.24], [-1.6, 7.15, 31.25], [-0.51, 5.41, 30.76], [-2.97, 3.78, 30.76], [-1.16, 6.33, 29.29], [-1.9, 3.45, 29.28], [-0.06, 4.61, 28.78], [-3.92, 3.88, 28.84], [-2.82, 2.18, 28.26], [-2.09, 5.03, 28.37], [-3.54, 3.04, 26.61], [-1.03, 4.8, 26.8], [0.89, 5.85, 26.32], [-3.09, 5.13, 26.56], [-1.93, 3.42, 26.06], [-1.3, 6.21, 25.56], [2.53, 4.84, 36.49], [-4.51, 6.44, 36.49], [-2.75, 7.55, 36.07], [-0.2, 2.38, 36.07], [-5.46, 5.12, 35.78], [1.59, 3.51, 35.78], [0.25, 1.57, 34.17], [-3.65, 7.7, 34.17], [-5.02, 4.33, 33.65], [0.7, 3.66, 33.66], [-4.57, 6.41, 33.2], [2.51, 4.77, 33.2], [1.13, 2.82, 31.73], [-5.95, 4.45, 31.73], [-4.14, 5.58, 31.24], [1.57, 4.9, 31.25], [-3.69, 7.66, 30.76], [0.21, 1.53, 30.76], [2.02, 4.08, 29.29], [-5.07, 5.71, 29.28], [-3.25, 6.83, 28.83], [-0.72, 1.66, 28.81], [-5.97, 4.42, 28.31], [1.1, 2.78, 28.32], [-0.21, 0.89, 26.77], [-4.2, 6.94, 26.79], [-2.4, 8.09, 26.41], [0.13, 3.0, 26.43], [-5.05, 5.83, 25.59], [1.96, 4.03, 26.1]], "relaxed_positions_A": [[-1.59, 6.96, 6.94], [-3.18, 3.36, 6.71], [-3.18, 4.51, 8.27], [-1.59, 5.61, 8.31], [-1.59, 6.75, 9.92], [-3.18, 7.88, 9.89], [-3.18, 4.5, 11.48], [-1.59, 5.62, 11.48], [-1.59, 6.74, 13.07], [-3.18, 7.87, 13.07], [0.0, 4.5, 14.66], [-1.59, 5.62, 14.66], [-1.59, 6.74, 16.25], [-3.18, 3.37, 16.25], [-3.18, 4.5, 17.84], [-1.59, 5.62, 17.84], [-1.58, 6.75, 19.42], [-3.18, 7.86, 19.42], [-3.15, 4.53, 21.0], [-1.56, 5.64, 21.02], [-1.53, 6.8, 22.58], [-3.17, 7.82, 22.54], [-3.09, 4.6, 24.13], [-1.45, 5.72, 24.15], [1.59, 2.47, 6.94], [-3.18, 7.86, 6.71], [0.0, 0.02, 8.27], [-4.77, 5.61, 8.31], [1.59, 2.26, 9.92], [0.0, 3.38, 9.89], [0.0, 0.0, 11.48], [-4.77, 5.62, 11.48], [1.59, 2.25, 13.07], [0.0, 3.37, 13.07], [-3.18, 4.5, 14.66], [-4.77, 5.62, 14.66], [1.59, 2.25, 16.25], [-3.18, 7.87, 16.25], [0.0, 0.0, 17.84], [-4.77, 5.62, 17.84], [1.59, 2.25, 19.42], [-0.0, 3.36, 19.42], [3.17, 4.5, 20.99], [-4.77, 5.61, 21.01], [1.57, 2.25, 22.58], [-0.04, 3.3, 22.55], [3.15, 4.4, 24.12], [-4.81, 5.61, 24.15], [-1.59, 2.47, 6.94], [0.0, 3.36, 6.71], [0.0, 4.51, 8.27], [1.59, 5.61, 8.31], [-1.59, 2.26, 9.92], [-3.18, 3.38, 9.89], [0.0, 4.5, 11.48], [-1.59, 1.12, 11.48], [-1.59, 2.25, 13.07], [-3.18, 3.37, 13.07], [3.18, 4.5, 14.66], [1.59, 5.62, 14.66], [-1.59, 2.25, 16.25], [0.0, 3.37, 16.25], [0.0, 4.5, 17.84], [-1.59, 1.12, 17.84], [-1.59, 2.24, 19.43], [-3.17, 3.38, 19.44], [-0.01, 4.48, 21.01], [1.58, 5.6, 21.02], [-1.62, 2.19, 22.65], [-3.13, 3.43, 22.61], [-0.01, 4.32, 24.18], [1.52, 5.47, 24.14], [-0.67, 7.08, 36.53], [-1.36, 4.2, 36.53], [0.41, 5.3, 36.11], [-3.4, 4.62, 36.11], [-2.3, 2.87, 35.82], [-1.61, 5.76, 35.82], [-2.96, 3.82, 34.21], [-0.49, 5.45, 34.21], [-1.86, 2.08, 33.69], [-2.5, 5.91, 33.69], [-1.41, 4.16, 33.24], [-0.69, 7.02, 33.24], [-2.07, 5.06, 31.77], [-2.8, 2.2, 31.76], [-0.98, 3.33, 31.28], [-1.63, 7.15, 31.28], [-0.53, 5.41, 30.8], [-2.99, 3.78, 30.8], [-1.17, 6.33, 29.32], [-1.91, 3.46, 29.3], [-0.07, 4.6, 28.83], [-3.94, 3.88, 28.87], [-2.84, 2.18, 28.28], [-2.1, 5.03, 28.37], [-3.55, 3.05, 26.64], [-1.02, 4.81, 26.82], [0.87, 5.85, 26.35], [-3.09, 5.16, 26.56], [-1.95, 3.45, 26.02], [-1.32, 6.22, 25.58], [2.5, 4.84, 36.53], [-4.54, 6.44, 36.53], [-2.77, 7.55, 36.11], [-0.22, 2.37, 36.11], [-5.48, 5.12, 35.82], [1.57, 3.51, 35.82], [0.22, 1.57, 34.21], [-3.67, 7.7, 34.21], [-5.04, 4.33, 33.69], [0.68, 3.66, 33.69], [-4.59, 6.41, 33.24], [2.49, 4.77, 33.24], [1.11, 2.82, 31.77], [-5.98, 4.45, 31.76], [-4.16, 5.57, 31.28], [1.55, 4.9, 31.28], [-3.71, 7.66, 30.8], [0.19, 1.53, 30.8], [2.01, 4.09, 29.32], [-5.09, 5.72, 29.32], [-3.26, 6.82, 28.87], [-0.75, 1.66, 28.85], [-5.99, 4.44, 28.33], [1.09, 2.78, 28.35], [-0.22, 0.91, 26.78], [-4.21, 6.95, 26.83], [-2.41, 8.09, 26.44], [0.12, 3.02, 26.47], [-5.06, 5.81, 25.63], [1.96, 4.02, 26.1]], "largest_force_eV_per_A": 0.079}, "run_times": ["structure search with the learned potential PET-MAD and D3 (132 atoms): 271 s on 16 vCPUs (AMD EPYC).", "r²SCAN+rVV10 potentials and edges of a bulk crystal in our DFT code (2 atoms): 6 s on 16 vCPUs (AMD EPYC).", "HSE06 band edges of a bulk crystal in our DFT code (2 atoms): 4 s on 16 vCPUs (AMD EPYC).", "r²SCAN+rVV10 relaxation of a slab in our DFT code, 3 runs (60 to 132 atoms): 32 to 260 s each on 16 vCPUs (AMD EPYC, Intel Xeon).", "r²SCAN+rVV10 single point of a slab in our DFT code, 3 runs (60 to 132 atoms): 38 to 250 s each on 16 vCPUs (Intel Xeon)."]}